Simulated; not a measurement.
{"material": "F-43m BeSe(100) on Pnma P₂O₅(100)", "family": "junctions of semiconductors and insulators", "design": {"substrate": "P2O5", "film": "BeSe", "fit": 1}, "method": "One abrupt interface between two stoichiometric slabs in vacuum, at 0 K, with the film strained to the substrate. Indices are on the axes of each space group's standard setting. Each crystal was relaxed beforehand in r²SCAN+rVV10 in VASP. The learned potential PET-MAD ranked its faces and endings, and with D3 chose the arrangement, and but for magnetic metals and some other magnets set the film's thinning and inner displacements and each slab's far face, which DFT holds as they are. r²SCAN+rVV10 in our DFT code (PAW, 480 eV, dipole correction) relaxed up to 6 Å on each side of the interface, and the same atoms of each slab alone, for up to three pairs of endings. The values are those of the pair with the highest work of separation less the cost of its two cuts, which is the potential's less what the bare slabs gain in DFT. Band edges are those of the unstrained bulk crystals in HSE06, plus any spin–orbit shift from r²SCAN in VASP, lined up by the atoms' potentials in each slab's middle, and followed to the interface along any field there.", "check_against_measurements": {"summary": "The valence offsets were compared with published measurements on 103 pairs, whatever face was measured, and the conduction offsets on 40, many of them derived from measured gaps. They were 0.91 and 0.93 eV off (root mean square). Half of the valence offsets were within 0.38 eV, but 19 missed by over 1 eV, and the worst by 3.9 eV. Sorted afterwards, those with a face that is said to be made neutral by a partly filled plane, or with a warning of a field, did no better than predicting no change, and those with a gap of over 6 eV were about 1.2 eV off. The work and the dipole are unchecked. About a fifth of the library was added after this comparison: most of its magnets, ordered alloys and semimetals, every crystal of over 24 atoms, and those with Pr, Nd or a noble gas.", "properties": {"valence offset": {"bar": "missed, with a mean error in a change of 0.92 eV, against a bar of 0.35 and 1.76 for predicting no change", "least_change_taken_as_resolved": "0.95 eV"}, "conduction offset": {"bar": "missed, with a mean error in a change of 0.70 eV, against a bar of 0.35 and 1.42 for predicting no change", "least_change_taken_as_resolved": "0.95 eV"}}}, "known_limit": "Our DFT code often warns that a k-mesh, which is shifted off Γ, lacks the crystal's symmetry. For 107 bulk crystals with that warning, the HSE06 gaps were within 0.1 eV of VASP's. Its effect on the slabs is untested.", "warnings": ["Only those faces of P₂O₅ that have small cells were tried, so it may have one of lower energy.", "Nothing tests how far the two crystals would react in time, or whether this interface could be grown. Other faces, endings or oxygen contents can give very different values."], "caution": "Some of these results are doubtful; see the notes after them.", "substrate": {"formula": "P2O5", "space_group": "Pnma", "lattice_lengths_A": [9.046, 4.888, 7.095], "face": "(100)", "cells_in_the_ending": 1, "outer_planes_before_relaxing": "O, P at 1.4 Å, O₃ at 1.7 Å, PO at 2.6 Å", "on_the_relaxed_bare_face": "each element's outermost atom lies at a depth of 0.0 Å for O and 1.3 Å for P", "hse06_gap_eV": 7.61, "r2scan_rvv10_gap_without_spin_orbit_coupling_eV": 6.35, "spin_orbit_coupling_included": false, "bare_ionisation_energy_eV": 10.91, "bare_electron_affinity_eV": 3.31}, "film": {"formula": "BeSe", "space_group": "F-43m", "lattice_lengths_A": [5.156, 5.156, 5.156], "face": "(100)", "cells_in_the_ending": 2, "outer_planes_before_relaxing": "Be, Se₂ at 1.3 Å, Be₂ at 2.6 Å", "on_the_relaxed_bare_face": "each element's outermost atom lies at a depth of 0.0 Å for Be and 0.1 Å for Se", "note": "The lattice lengths are the unstrained crystal's, and the bare levels the strained film's.", "hse06_gap_eV": 3.34, "r2scan_rvv10_gap_without_spin_orbit_coupling_eV": 3.06, "spin_orbit_coupling_included": true, "bare_ionisation_energy_eV": 6.26, "bare_electron_affinity_eV": 2.93}, "fit": "8 cells of BeSe(100) on 3 of P₂O₅(100), with [011] along [001], in 104.0 Å² and 280 atoms; the film is strained by +0.5% and −2.7% in the plane and +0.9% along its normal", "values": {"valence_offset_eV": 6.29, "conduction_offset_eV": 2.02, "work_of_separation_J_per_m2": 0.31, "shortest_distance_across_A": 1.69, "interface_dipole_eV": 1.64, "alignment": "staggered (type II), with the lower conduction edge in P₂O₅ and the higher valence edge in BeSe"}, "standard_errors": {}, "definitions": {"valence_offset_eV": "The film's valence edge less the substrate's.", "conduction_offset_eV": "The film's conduction edge less the substrate's.", "work_of_separation_J_per_m2": "The energy to part the interface into two relaxed slabs, with the film still strained.", "shortest_distance_across_A": "The shortest distance between an atom of the substrate and one of the film.", "interface_dipole_eV": "How far joining raises the film's levels against the substrate's, from where a common vacuum level puts them."}, "search": ["the learned potential PET-MAD, with D3's dispersion, relaxed 32 placings of 2 pairs of endings, and has a work of separation of 0.69 J/m² for this one", "P₂O₅ ends, before relaxing and in one cell of its face, in O, P at 1.4 Å, O₃ at 1.7 Å, PO at 2.6 Å", "BeSe(100) is made neutral by a partly filled outer plane, and ends, before relaxing and in 2 cells of its face, in Be, Se₂ at 1.3 Å, Be₂ at 2.6 Å"], "other_endings": ["in the same DFT with BeSe ending in Se, Be₂ at 1.3 Å, Se₂ at 2.6 Å, which ranks 0.31 J/m² behind: valence offset +3.26 eV, conduction offset −1.01 eV, dipole −0.03 eV and work of separation 0.09 J/m², with a bare ionisation energy of 7.62 eV for BeSe and Se–O nearest across (its joined cell's furthest atom, of Be, moved 0.47 Å)"], "bonding": "shortest distance across 1.69 Å (Be–O, the film's atom first); contacts within 1.17 times their covalent radii and 0.7 Å of both atoms' shortest: Be–O 2.9 per nm² at 1.69 Å", "structure": {"cell_A": [[0.0, 7.095, 0.0], [-14.663, 0.0, 0.0], [0.0, 0.0, 50.4]], "symbols": "O P O O O O P P O O O O P O O P O O O O P P O O O O P O O P O O O O P P O O O O P O O P O O O O P P O O O O P O O P O O O O P P O O O O P O O P O O O O P P O O O O P O O P O O O O P P O O O O P O O P O O O O P P O O O O P O O P O O O O P P O O O O P O O P O O O O P P O O O O P O O P O O O O P P O O O O P O O P O O O O P P O O O O P O Be Se Se Be Be Se Se Be Be Se Se Be Be Se Se Be Be Se Se Be Be Se Se Be Be Se Se Be Be Se Se Be Be Se Se Be Be Se Se Be Be Se Se Be Be Se Se Be Be Se Se Be Be Se Se Be Be Se Se Be Be Se Se Be Be Se Se Be Be Se Se Be Be Se Se Be Be Se Se Be Be Se Se Be Be Se Se Be Be Se Se Be Be Se Se Be Be Se Se Be Be Se Se Be Be Se Se Be Be Se Se Be", "substrate_atoms": 168, "positions_from_the_learned_potential_A": [[-6.12, 6.56, 6.77], [-6.11, 5.93, 8.07], [-4.88, 4.97, 8.35], [-7.32, 4.96, 8.37], [-6.11, 2.23, 8.47], [-6.11, 6.87, 9.35], [-8.55, 4.91, 9.36], [-6.11, 1.34, 9.61], [-8.56, 3.37, 9.71], [-8.56, 5.88, 10.43], [-9.77, 1.43, 10.6], [-7.34, 1.43, 10.6], [-8.55, 2.37, 10.92], [-6.11, 4.16, 11.27], [-8.55, 2.89, 12.28], [-6.11, 4.65, 12.64], [-4.89, 5.58, 12.99], [-7.32, 5.58, 12.99], [-6.11, 1.13, 13.07], [-6.11, 3.62, 13.82], [-8.55, 5.63, 13.97], [-6.11, 2.08, 14.15], [-8.55, 0.07, 14.3], [-8.55, 4.67, 15.05], [-9.77, 2.03, 15.13], [-7.34, 2.03, 15.13], [-8.55, 1.11, 15.47], [-6.11, 6.48, 15.8], [-8.55, 0.62, 16.84], [-6.11, 5.99, 17.17], [-4.89, 5.06, 17.51], [-7.32, 5.06, 17.51], [-6.11, 2.42, 17.59], [-6.11, 7.03, 18.34], [-8.55, 5.02, 18.49], [-6.11, 1.47, 18.67], [-8.55, 3.48, 18.82], [-8.55, 5.97, 19.57], [-9.77, 1.51, 19.65], [-7.34, 1.51, 19.65], [-8.56, 2.44, 19.99], [-6.11, 3.94, 20.61], [-8.6, 2.92, 21.37], [-6.11, 4.52, 21.93], [-4.9, 5.5, 22.2], [-7.3, 5.51, 22.21], [-6.11, 1.12, 22.44], [-6.11, 3.58, 23.24], [-8.63, 5.7, 23.03], [-6.11, 2.03, 23.56], [-8.56, 0.19, 23.26], [-8.79, 4.91, 24.23], [-9.71, 2.26, 24.08], [-7.33, 1.86, 24.6], [-8.72, 1.13, 24.49], [-9.23, 0.42, 25.68], [-1.24, 6.56, 6.77], [-1.22, 5.93, 8.07], [-14.66, 4.97, 8.35], [-2.44, 4.96, 8.37], [-1.22, 2.23, 8.47], [-1.22, 6.87, 9.35], [-3.66, 4.91, 9.36], [-1.22, 1.34, 9.61], [-3.67, 3.37, 9.71], [-3.67, 5.88, 10.43], [-4.88, 1.43, 10.6], [-2.45, 1.43, 10.6], [-3.67, 2.37, 10.92], [-1.22, 4.16, 11.27], [-3.67, 2.89, 12.28], [-1.22, 4.65, 12.64], [-0.01, 5.58, 12.99], [-2.44, 5.58, 12.99], [-1.22, 1.13, 13.07], [-1.22, 3.62, 13.82], [-3.67, 5.63, 13.97], [-1.22, 2.08, 14.15], [-3.67, 0.07, 14.3], [-3.67, 4.67, 15.05], [-4.88, 2.03, 15.13], [-2.45, 2.03, 15.13], [-3.67, 1.11, 15.47], [-1.22, 6.48, 15.8], [-3.67, 0.62, 16.84], [-1.22, 5.99, 17.17], [-0.01, 5.06, 17.51], [-2.44, 5.06, 17.51], [-1.22, 2.42, 17.59], [-1.22, 7.03, 18.34], [-3.67, 5.02, 18.49], [-1.22, 1.47, 18.67], [-3.67, 3.48, 18.82], [-3.67, 5.97, 19.57], [-4.88, 1.51, 19.65], [-2.45, 1.51, 19.65], [-3.66, 2.44, 19.99], [-1.17, 4.29, 20.24], [-3.62, 2.92, 21.37], [-1.19, 4.8, 21.59], [-0.01, 5.76, 22.01], [-2.44, 5.69, 21.95], [-1.21, 1.2, 22.14], [-1.19, 3.77, 22.78], [-3.59, 5.7, 23.03], [-1.22, 2.25, 23.12], [-3.66, 0.19, 23.25], [-3.43, 4.9, 24.22], [-4.89, 1.86, 24.6], [-2.5, 2.25, 24.08], [-3.49, 1.12, 24.49], [-2.99, 0.42, 25.67], [-11.01, 6.56, 6.77], [-11.0, 5.93, 8.07], [-9.77, 4.97, 8.35], [-12.21, 4.96, 8.37], [-11.0, 2.23, 8.47], [-11.0, 6.87, 9.35], [-13.44, 4.91, 9.36], [-11.0, 1.34, 9.61], [-13.45, 3.37, 9.71], [-13.44, 5.88, 10.43], [-14.65, 1.43, 10.6], [-12.23, 1.43, 10.6], [-13.44, 2.37, 10.92], [-11.0, 4.16, 11.27], [-13.44, 2.89, 12.28], [-11.0, 4.65, 12.64], [-9.78, 5.58, 12.99], [-12.21, 5.58, 12.99], [-11.0, 1.13, 13.07], [-11.0, 3.62, 13.82], [-13.44, 5.63, 13.97], [-11.0, 2.08, 14.15], [-13.44, 0.07, 14.3], [-13.44, 4.67, 15.05], [-14.66, 2.03, 15.13], [-12.23, 2.03, 15.13], [-13.44, 1.11, 15.47], [-11.0, 6.48, 15.8], [-13.44, 0.62, 16.84], [-11.0, 5.99, 17.17], [-9.78, 5.06, 17.51], [-12.21, 5.06, 17.51], [-11.0, 2.42, 17.59], [-11.0, 7.03, 18.34], [-13.44, 5.02, 18.49], [-11.0, 1.47, 18.67], [-13.44, 3.48, 18.82], [-13.44, 5.97, 19.57], [-14.66, 1.51, 19.65], [-12.23, 1.51, 19.65], [-13.44, 2.44, 19.98], [-11.05, 4.29, 20.24], [-13.44, 2.94, 21.36], [-11.02, 4.8, 21.59], [-9.76, 5.68, 21.95], [-12.2, 5.77, 22.02], [-11.01, 1.2, 22.14], [-11.04, 3.77, 22.78], [-13.44, 5.76, 22.99], [-10.99, 2.25, 23.12], [-13.44, 0.21, 23.41], [-13.44, 4.83, 24.1], [-0.03, 2.22, 24.16], [-12.18, 2.21, 24.17], [-13.44, 1.34, 24.46], [-13.44, 0.97, 25.88], [-11.58, 4.38, 43.63], [-11.59, 2.41, 43.49], [-0.6, 2.8, 43.49], [-9.76, 2.6, 42.16], [-13.43, 2.6, 42.16], [-13.42, 4.37, 40.83], [-13.44, 0.83, 40.83], [-11.6, 4.37, 39.55], [-11.6, 0.83, 39.56], [-11.6, 2.6, 38.25], [-0.6, 2.6, 38.25], [-9.77, 2.6, 36.96], [-13.43, 2.6, 36.96], [-13.43, 4.37, 35.64], [-13.43, 0.83, 35.64], [-11.6, 4.37, 34.36], [-11.6, 0.83, 34.36], [-11.6, 2.6, 33.04], [-0.6, 2.6, 33.04], [-9.78, 2.6, 31.76], [-13.43, 2.61, 31.69], [-13.43, 4.4, 30.37], [-13.43, 0.81, 30.41], [-11.58, 4.39, 29.04], [-11.56, 0.81, 29.08], [-11.51, 2.59, 27.78], [-0.69, 2.59, 27.79], [-13.43, 1.98, 27.17], [-4.25, 4.38, 43.63], [-4.26, 2.41, 43.49], [-7.93, 2.8, 43.49], [-2.43, 2.6, 42.16], [-6.1, 2.6, 42.16], [-6.09, 4.37, 40.83], [-6.11, 0.83, 40.83], [-4.27, 4.37, 39.55], [-4.27, 0.83, 39.56], [-4.27, 2.6, 38.25], [-7.93, 2.6, 38.25], [-2.43, 2.6, 36.96], [-6.1, 2.6, 36.96], [-6.1, 4.37, 35.64], [-6.1, 0.83, 35.64], [-4.27, 4.37, 34.36], [-4.27, 0.83, 34.36], [-4.27, 2.6, 33.04], [-7.93, 2.6, 33.04], [-2.42, 2.6, 31.76], [-6.1, 2.6, 31.82], [-6.1, 4.33, 30.46], [-6.1, 0.85, 30.48], [-4.14, 4.38, 29.18], [-4.21, 0.82, 29.18], [-4.18, 2.61, 27.88], [-8.02, 2.61, 27.89], [-6.1, 2.7, 28.64], [-0.59, 0.83, 43.63], [-0.6, 5.95, 43.49], [-4.27, 6.35, 43.49], [-13.43, 6.15, 42.16], [-2.43, 6.15, 42.16], [-2.43, 0.82, 40.83], [-2.44, 4.37, 40.83], [-0.6, 0.83, 39.55], [-0.6, 4.37, 39.56], [-0.6, 6.15, 38.25], [-4.27, 6.15, 38.25], [-13.43, 6.15, 36.96], [-2.43, 6.15, 36.96], [-2.43, 0.83, 35.64], [-2.43, 4.37, 35.64], [-0.6, 0.83, 34.36], [-0.6, 4.37, 34.36], [-0.6, 6.15, 33.04], [-4.27, 6.15, 33.04], [-13.43, 6.14, 31.71], [-2.42, 6.15, 31.76], [-2.41, 0.83, 30.49], [-2.38, 4.38, 30.49], [-0.64, 0.81, 29.08], [-0.62, 4.39, 29.05], [-0.68, 6.17, 27.71], [-4.42, 6.14, 27.94], [-2.64, 6.63, 26.98], [-7.92, 0.83, 43.63], [-7.93, 5.95, 43.49], [-11.6, 6.35, 43.49], [-6.1, 6.15, 42.16], [-9.76, 6.15, 42.16], [-9.76, 0.82, 40.83], [-9.77, 4.37, 40.83], [-7.93, 0.83, 39.55], [-7.93, 4.37, 39.56], [-7.93, 6.15, 38.25], [-11.6, 6.15, 38.25], [-6.1, 6.15, 36.96], [-9.77, 6.15, 36.96], [-9.77, 0.83, 35.64], [-9.77, 4.37, 35.64], [-7.93, 0.83, 34.36], [-7.93, 4.37, 34.36], [-7.93, 6.15, 33.04], [-11.6, 6.15, 33.04], [-6.1, 6.15, 31.78], [-9.78, 6.15, 31.76], [-9.79, 0.83, 30.49], [-9.82, 4.38, 30.48], [-7.99, 0.82, 29.18], [-8.07, 4.38, 29.17], [-7.78, 6.14, 27.93], [-11.53, 6.17, 27.71], [-9.57, 6.64, 26.99]], "relaxed_positions_A": [[-6.12, 6.56, 6.77], [-6.11, 5.93, 8.07], [-4.88, 4.97, 8.35], [-7.32, 4.96, 8.37], [-6.11, 2.23, 8.47], [-6.11, 6.87, 9.35], [-8.55, 4.91, 9.36], [-6.11, 1.34, 9.61], [-8.56, 3.37, 9.71], [-8.56, 5.88, 10.43], [-9.77, 1.43, 10.6], [-7.34, 1.43, 10.6], [-8.55, 2.37, 10.92], [-6.11, 4.16, 11.27], [-8.55, 2.89, 12.28], [-6.11, 4.65, 12.64], [-4.89, 5.58, 12.99], [-7.32, 5.58, 12.99], [-6.11, 1.13, 13.07], [-6.11, 3.62, 13.82], [-8.55, 5.63, 13.97], [-6.11, 2.08, 14.15], [-8.55, 0.07, 14.3], [-8.55, 4.67, 15.05], [-9.77, 2.03, 15.13], [-7.34, 2.03, 15.13], [-8.55, 1.11, 15.47], [-6.11, 6.48, 15.8], [-8.55, 0.62, 16.84], [-6.11, 5.99, 17.17], [-4.89, 5.06, 17.51], [-7.32, 5.06, 17.51], [-6.11, 2.42, 17.59], [-6.11, 7.03, 18.34], [-8.55, 5.02, 18.49], [-6.11, 1.47, 18.67], [-8.55, 3.48, 18.82], [-8.55, 5.97, 19.57], [-9.77, 1.51, 19.65], [-7.34, 1.51, 19.65], [-8.56, 2.45, 20.01], [-6.11, 3.97, 20.64], [-8.6, 2.93, 21.38], [-6.11, 4.52, 21.99], [-4.91, 5.5, 22.24], [-7.31, 5.5, 22.24], [-6.11, 1.14, 22.44], [-6.11, 3.57, 23.27], [-8.62, 5.7, 23.09], [-6.11, 2.01, 23.6], [-8.55, 0.18, 23.31], [-8.78, 4.86, 24.25], [-9.69, 2.26, 24.06], [-7.33, 1.85, 24.62], [-8.74, 1.13, 24.57], [-9.33, 0.41, 25.68], [-1.24, 6.56, 6.77], [-1.22, 5.93, 8.07], [-14.66, 4.97, 8.35], [-2.44, 4.96, 8.37], [-1.22, 2.23, 8.47], [-1.22, 6.87, 9.35], [-3.66, 4.91, 9.36], [-1.22, 1.34, 9.61], [-3.67, 3.37, 9.71], [-3.67, 5.88, 10.43], [-4.88, 1.43, 10.6], [-2.45, 1.43, 10.6], [-3.67, 2.37, 10.92], [-1.22, 4.16, 11.27], [-3.67, 2.89, 12.28], [-1.22, 4.65, 12.64], [-0.01, 5.58, 12.99], [-2.44, 5.58, 12.99], [-1.22, 1.13, 13.07], [-1.22, 3.62, 13.82], [-3.67, 5.63, 13.97], [-1.22, 2.08, 14.15], [-3.67, 0.07, 14.3], [-3.67, 4.67, 15.05], [-4.88, 2.03, 15.13], [-2.45, 2.03, 15.13], [-3.67, 1.11, 15.47], [-1.22, 6.48, 15.8], [-3.67, 0.62, 16.84], [-1.22, 5.99, 17.17], [-0.01, 5.06, 17.51], [-2.44, 5.06, 17.51], [-1.22, 2.42, 17.59], [-1.22, 7.03, 18.34], [-3.67, 5.02, 18.49], [-1.22, 1.47, 18.67], [-3.67, 3.48, 18.82], [-3.67, 5.97, 19.57], [-4.88, 1.51, 19.65], [-2.45, 1.51, 19.65], [-3.66, 2.45, 20.01], [-1.18, 4.32, 20.28], [-3.62, 2.93, 21.38], [-1.2, 4.81, 21.65], [-0.01, 5.77, 22.04], [-2.45, 5.68, 21.99], [-1.19, 1.22, 22.14], [-1.17, 3.76, 22.8], [-3.59, 5.7, 23.09], [-1.22, 2.24, 23.17], [-3.66, 0.18, 23.31], [-3.43, 4.86, 24.25], [-4.88, 1.85, 24.62], [-2.53, 2.27, 24.06], [-3.48, 1.12, 24.57], [-2.88, 0.41, 25.68], [-11.01, 6.56, 6.77], [-11.0, 5.93, 8.07], [-9.77, 4.97, 8.35], [-12.21, 4.96, 8.37], [-11.0, 2.23, 8.47], [-11.0, 6.87, 9.35], [-13.44, 4.91, 9.36], [-11.0, 1.34, 9.61], [-13.45, 3.37, 9.71], [-13.44, 5.88, 10.43], [-14.65, 1.43, 10.6], [-12.23, 1.43, 10.6], [-13.44, 2.37, 10.92], [-11.0, 4.16, 11.27], [-13.44, 2.89, 12.28], [-11.0, 4.65, 12.64], [-9.78, 5.58, 12.99], [-12.21, 5.58, 12.99], [-11.0, 1.13, 13.07], [-11.0, 3.62, 13.82], [-13.44, 5.63, 13.97], [-11.0, 2.08, 14.15], [-13.44, 0.07, 14.3], [-13.44, 4.67, 15.05], [-14.66, 2.03, 15.13], [-12.23, 2.03, 15.13], [-13.44, 1.11, 15.47], [-11.0, 6.48, 15.8], [-13.44, 0.62, 16.84], [-11.0, 5.99, 17.17], [-9.78, 5.06, 17.51], [-12.21, 5.06, 17.51], [-11.0, 2.42, 17.59], [-11.0, 7.03, 18.34], [-13.44, 5.02, 18.49], [-11.0, 1.47, 18.67], [-13.44, 3.48, 18.82], [-13.44, 5.97, 19.57], [-14.66, 1.51, 19.65], [-12.23, 1.51, 19.65], [-13.44, 2.45, 20.0], [-11.04, 4.32, 20.28], [-13.44, 2.95, 21.36], [-11.02, 4.81, 21.65], [-9.76, 5.68, 21.99], [-12.21, 5.77, 22.04], [-11.02, 1.22, 22.14], [-11.05, 3.76, 22.8], [-13.44, 5.76, 23.04], [-11.0, 2.24, 23.17], [-13.44, 0.2, 23.45], [-13.44, 4.78, 24.09], [-0.02, 2.19, 24.19], [-12.19, 2.2, 24.19], [-13.44, 1.32, 24.54], [-13.44, 0.91, 25.93], [-11.59, 4.34, 43.52], [-11.6, 2.37, 43.39], [-0.61, 2.76, 43.39], [-9.77, 2.56, 42.06], [-13.43, 2.56, 42.06], [-13.43, 4.33, 40.73], [-13.44, 0.79, 40.73], [-11.6, 4.34, 39.45], [-11.6, 0.79, 39.46], [-11.6, 2.56, 38.14], [-0.61, 2.56, 38.14], [-9.77, 2.56, 36.86], [-13.44, 2.56, 36.86], [-13.44, 4.34, 35.54], [-13.44, 0.79, 35.54], [-11.6, 4.34, 34.26], [-11.6, 0.79, 34.26], [-11.6, 2.56, 32.94], [-0.61, 2.56, 32.94], [-9.78, 2.56, 31.66], [-13.44, 2.57, 31.62], [-13.44, 4.35, 30.28], [-13.44, 0.78, 30.3], [-11.59, 4.35, 28.99], [-11.57, 0.77, 29.0], [-11.49, 2.57, 27.67], [-0.72, 2.57, 27.67], [-13.44, 1.96, 27.26], [-4.26, 4.34, 43.52], [-4.27, 2.37, 43.39], [-7.94, 2.76, 43.39], [-2.43, 2.56, 42.06], [-6.1, 2.56, 42.06], [-6.1, 4.33, 40.73], [-6.11, 0.79, 40.73], [-4.27, 4.34, 39.45], [-4.27, 0.79, 39.46], [-4.27, 2.56, 38.14], [-7.94, 2.56, 38.14], [-2.44, 2.56, 36.86], [-6.1, 2.56, 36.86], [-6.1, 4.34, 35.54], [-6.1, 0.79, 35.54], [-4.27, 4.34, 34.26], [-4.27, 0.79, 34.26], [-4.27, 2.56, 32.94], [-7.94, 2.56, 32.94], [-2.43, 2.56, 31.66], [-6.1, 2.56, 31.72], [-6.1, 4.3, 30.34], [-6.1, 0.81, 30.35], [-4.16, 4.35, 29.07], [-4.22, 0.78, 29.06], [-4.19, 2.58, 27.74], [-8.02, 2.58, 27.74], [-6.1, 2.64, 28.53], [-0.59, 0.79, 43.52], [-0.6, 5.92, 43.39], [-4.27, 6.31, 43.39], [-13.43, 6.11, 42.06], [-2.44, 6.11, 42.06], [-2.43, 0.79, 40.73], [-2.45, 4.34, 40.73], [-0.61, 0.79, 39.45], [-0.6, 4.34, 39.46], [-0.61, 6.11, 38.14], [-4.27, 6.11, 38.14], [-13.44, 6.11, 36.86], [-2.44, 6.11, 36.86], [-2.44, 0.79, 35.54], [-2.44, 4.34, 35.54], [-0.61, 0.79, 34.26], [-0.61, 4.34, 34.26], [-0.61, 6.11, 32.94], [-4.27, 6.11, 32.94], [-13.44, 6.1, 31.63], [-2.42, 6.11, 31.67], [-2.42, 0.79, 30.37], [-2.4, 4.34, 30.37], [-0.64, 0.77, 29.0], [-0.62, 4.35, 28.99], [-0.61, 6.11, 27.61], [-4.44, 6.08, 27.78], [-2.58, 6.55, 27.04], [-7.92, 0.79, 43.52], [-7.93, 5.92, 43.39], [-11.6, 6.31, 43.39], [-6.1, 6.11, 42.06], [-9.77, 6.11, 42.06], [-9.76, 0.79, 40.73], [-9.78, 4.34, 40.73], [-7.94, 0.79, 39.45], [-7.94, 4.34, 39.46], [-7.94, 6.11, 38.14], [-11.6, 6.11, 38.14], [-6.1, 6.11, 36.86], [-9.77, 6.11, 36.86], [-9.77, 0.79, 35.54], [-9.77, 4.34, 35.54], [-7.94, 0.79, 34.26], [-7.94, 4.34, 34.26], [-7.94, 6.11, 32.94], [-11.6, 6.11, 32.94], [-6.1, 6.11, 31.7], [-9.79, 6.11, 31.67], [-9.78, 0.79, 30.37], [-9.81, 4.34, 30.37], [-7.99, 0.78, 29.06], [-8.05, 4.35, 29.07], [-7.77, 6.08, 27.78], [-11.6, 6.11, 27.61], [-9.64, 6.55, 27.04]], "largest_force_eV_per_A": 0.035}, "notes_on_the_results": {"warnings": ["BeSe's bare levels, and so the dipole, are those of its partly filled plane, and may be far from a real surface's. So may the line-up, where the crystals hardly bond.", "The joined cell has rearranged, moving an atom of Be in BeSe by 2.1 Å, and another search could end elsewhere.", "Alone, the slab of BeSe has rearranged, moving an atom of Be by 1.8 Å, much as in the joined cell. Its bare levels are that slab's, and the work is measured against it."]}, "run_times": ["structure search with the learned potential PET-MAD and D3 (280 atoms): 1,710 s on 16 vCPUs (AMD EPYC).", "r²SCAN+rVV10 potentials and edges of a bulk crystal in our DFT code, 2 runs (2 to 28 atoms): 5 to 7 s each on 16 vCPUs (AMD EPYC, Intel Xeon).", "HSE06 band edges of a bulk crystal in our DFT code (28 atoms): 6 s on 60 vCPUs (AMD EPYC).", "HSE06 band edges of a bulk crystal in our DFT code (2 atoms): 9 s on 16 vCPUs (AMD EPYC).", "r²SCAN+rVV10 relaxation of a slab in our DFT code, 5 runs (112 to 280 atoms): 114 to 1,110 s each on 16 vCPUs (Intel Xeon).", "r²SCAN+rVV10 single point of a slab in our DFT code, 5 runs (112 to 280 atoms): 116 to 1,281 s each on 16 vCPUs (Intel Xeon)."]}